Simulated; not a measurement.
{"material": "P-4m2 InGaSb₂(100) [zincblende (110)] on F-43m ZnTe(110)", "family": "junctions of semiconductors and insulators", "design": {"substrate": "ZnTe", "film": "InGaSb2", "fit": 1}, "method": "One abrupt interface between two stoichiometric slabs in vacuum, at 0 K, with the film strained to the substrate. Indices are on the axes of each space group's standard setting. Each crystal was relaxed beforehand in r²SCAN+rVV10 in VASP. The learned potential PET-MAD ranked its faces and endings, and with D3 chose the arrangement, and but for magnetic metals and some other magnets set the film's thinning and inner displacements and each slab's far face, which DFT holds as they are. r²SCAN+rVV10 in our DFT code (PAW, 480 eV, dipole correction) relaxed up to 6 Å on each side of the interface, and the same atoms of each slab alone, for up to three pairs of endings. The values are those of the pair with the highest work of separation less the cost of its two cuts, which is the potential's less what the bare slabs gain in DFT. Band edges are those of the unstrained bulk crystals in HSE06, plus any spin–orbit shift from r²SCAN in VASP, lined up by the atoms' potentials in each slab's middle, and followed to the interface along any field there.", "check_against_measurements": {"summary": "The valence offsets were compared with published measurements on 103 pairs, whatever face was measured, and the conduction offsets on 40, many of them derived from measured gaps. They were 0.91 and 0.93 eV off (root mean square). Half of the valence offsets were within 0.38 eV, but 19 missed by over 1 eV, and the worst by 3.9 eV. Sorted afterwards, those with a face that is said to be made neutral by a partly filled plane, or with a warning of a field, did no better than predicting no change, and those with a gap of over 6 eV were about 1.2 eV off. The work and the dipole are unchecked. About a fifth of the library was added after this comparison: most of its magnets, ordered alloys and semimetals, every crystal of over 24 atoms, and those with Pr, Nd or a noble gas.", "properties": {"valence offset": {"bar": "missed, with a mean error in a change of 0.92 eV, against a bar of 0.35 and 1.76 for predicting no change", "least_change_taken_as_resolved": "0.95 eV"}, "conduction offset": {"bar": "missed, with a mean error in a change of 0.70 eV, against a bar of 0.35 and 1.42 for predicting no change", "least_change_taken_as_resolved": "0.95 eV"}}}, "known_limit": "Our DFT code often warns that a k-mesh, which is shifted off Γ, lacks the crystal's symmetry. For 107 bulk crystals with that warning, the HSE06 gaps were within 0.1 eV of VASP's. Its effect on the slabs is untested.", "warnings": ["Under this face, InGaSb₂'s ordered cell has planes with unlike shares of In and Ga, where a random alloy's are alike. So its bare levels and the values belong to this ordering and ending, and needn't be the alloy's.", "InGaSb₂ is a small ordered cell, which stands for a crystal whose mixed atoms are usually disordered. Its gap and band edges may differ from a random one's by a few tenths of an eV.", "Nothing tests how far the two crystals would react in time, or whether this interface could be grown. Other faces, endings or oxygen contents can give very different values."], "caution": "Some of these results are doubtful; see the notes after them.", "substrate": {"formula": "ZnTe", "space_group": "F-43m", "lattice_lengths_A": [6.085, 6.085, 6.085], "face": "(110)", "cells_in_the_ending": 1, "outer_planes_before_relaxing": "ZnTe, ZnTe at 2.2 Å", "on_the_relaxed_bare_face": "each element's outermost atom lies at a depth of 0.0 Å for Te and 0.7 Å for Zn", "hse06_gap_eV": 2.03, "r2scan_rvv10_gap_without_spin_orbit_coupling_eV": 1.83, "spin_orbit_coupling_included": true, "bare_ionisation_energy_eV": 5.37, "bare_electron_affinity_eV": 3.34}, "film": {"formula": "InGaSb2", "space_group": "P-4m2", "lattice_lengths_A": [4.445, 4.445, 6.388], "face": "(100)", "cells_in_the_ending": 1, "outer_planes_before_relaxing": "InSb, GaSb at 2.2 Å", "on_the_relaxed_bare_face": "each element's outermost atom lies at a depth of 0.0 Å for Sb, 0.8 Å for In and 2.5 Å for Ga", "note": "The lattice lengths are the unstrained crystal's, and the bare levels the strained film's.", "hse06_gap_eV": 0.11, "r2scan_rvv10_gap_without_spin_orbit_coupling_eV": 0.06, "spin_orbit_coupling_included": true, "bare_ionisation_energy_eV": 4.31, "bare_electron_affinity_eV": 4.2}, "fit": "1 cell of InGaSb₂(100) on 1 of ZnTe(110), with [010] along [1-10], in 26.2 Å² and 38 atoms; the film is strained by −3.2% and −4.7% in the plane and +3.2% along its normal", "values": {"valence_offset_eV": 0.94, "conduction_offset_eV": -0.98, "work_of_separation_J_per_m2": 1.0, "shortest_distance_across_A": 2.6, "interface_dipole_eV": -0.12, "alignment": "straddling (type I), with the lower conduction edge in InGaSb₂ and the higher valence edge in InGaSb₂"}, "standard_errors": {"work_of_separation_J_per_m2": 0.01, "valence_offset_eV": 0.03, "conduction_offset_eV": 0.03, "interface_dipole_eV": 0.05, "shortest_distance_across_A": 0.01}, "definitions": {"valence_offset_eV": "The film's valence edge less the substrate's.", "conduction_offset_eV": "The film's conduction edge less the substrate's.", "work_of_separation_J_per_m2": "The energy to part the interface into two relaxed slabs, with the film still strained.", "shortest_distance_across_A": "The shortest distance between an atom of the substrate and one of the film.", "interface_dipole_eV": "How far joining raises the film's levels against the substrate's, from where a common vacuum level puts them.", "standard_errors": "Rough allowances for tied endings, a field in a slab, charge in r²SCAN's bands or a semimetal's gap on the k-mesh. They aren't statistical, and leave out the method's own error."}, "search": ["the learned potential PET-MAD, with D3's dispersion, relaxed 32 placings of 2 pairs of endings, and has a work of separation of 1.03 J/m² for this one", "ZnTe ends, before relaxing and in one cell of its face, in ZnTe, ZnTe at 2.2 Å", "InGaSb₂ ends, before relaxing and in one cell of its face, in InSb, GaSb at 2.2 Å", "InGaSb₂'s indices are on its ordered cell's axes, and its (100) is the (110) face of its parent zincblende"], "other_endings": ["in the same DFT with InGaSb₂ ending in GaSb, InSb at 2.2 Å, which ranks 0.01 J/m² behind: valence offset +0.88 eV, conduction offset −1.05 eV, dipole −0.01 eV and work of separation 0.98 J/m², with a bare ionisation energy of 4.48 eV for InGaSb₂ and Sb–Zn nearest across (its joined cell's furthest atom, of Sb, moved 0.12 Å)", "another pair of endings ties with the first, in this ranking or in the potential's alone, so its values could have come first"], "bonding": "shortest distance across 2.60 Å (Sb–Zn, the film's atom first); contacts within 1.17 times their covalent radii and 0.7 Å of both atoms' shortest: Sb–Zn 3.8 per nm² at 2.60 Å, In–Te 3.8 per nm² at 2.83 Å", "structure": {"cell_A": [[4.303, 0.0, 0.0], [0.0, 6.085, 0.0], [0.0, 0.0, 53.76]], "symbols": "Zn Te Zn Te Zn Te Zn Te Zn Te Zn Te Zn Te Zn Te Zn Te Ga Sb In Sb Ga Sb In Sb Ga Sb In Sb Ga Sb In Sb Ga Sb In Sb", "substrate_atoms": 18, "positions_from_the_learned_potential_A": [[4.3, 5.62, 7.28], [2.15, 4.4, 6.56], [2.15, 3.06, 8.82], [4.3, 1.53, 8.92], [0.0, 6.07, 11.07], [2.15, 4.55, 11.03], [2.15, 3.04, 13.19], [0.0, 1.52, 13.19], [0.0, 0.0, 15.34], [2.15, 4.56, 15.34], [2.15, 3.04, 17.49], [0.0, 1.52, 17.49], [0.01, 0.01, 19.64], [2.16, 4.57, 19.63], [2.16, 3.03, 21.75], [0.01, 1.52, 21.81], [0.02, 0.05, 24.0], [2.17, 4.62, 23.85], [0.02, 5.78, 46.3], [2.17, 4.59, 47.2], [2.18, 3.3, 44.67], [0.03, 1.54, 44.46], [0.03, 0.14, 42.24], [2.18, 4.75, 42.24], [2.18, 3.2, 39.95], [0.03, 1.49, 39.95], [0.03, 0.14, 37.65], [2.18, 4.75, 37.65], [2.18, 3.2, 35.36], [0.03, 1.49, 35.36], [0.03, 0.14, 33.06], [2.18, 4.75, 33.07], [2.18, 3.21, 30.76], [0.03, 1.5, 30.79], [0.03, 0.17, 28.5], [2.18, 4.77, 28.48], [2.18, 3.13, 26.25], [0.03, 1.43, 26.2]], "relaxed_positions_A": [[4.3, 5.62, 7.28], [2.15, 4.4, 6.56], [2.15, 3.06, 8.82], [4.3, 1.53, 8.92], [0.0, 6.07, 11.07], [2.15, 4.55, 11.03], [2.15, 3.04, 13.19], [0.0, 1.52, 13.19], [0.0, 0.0, 15.34], [2.15, 4.56, 15.34], [2.15, 3.04, 17.49], [0.0, 1.52, 17.49], [0.01, 0.01, 19.64], [2.16, 4.57, 19.63], [2.16, 3.03, 21.75], [0.01, 1.52, 21.81], [0.02, 0.05, 24.0], [2.17, 4.62, 23.85], [0.02, 5.78, 46.3], [2.17, 4.59, 47.2], [2.18, 3.3, 44.67], [0.03, 1.54, 44.46], [0.03, 0.14, 42.24], [2.18, 4.75, 42.24], [2.18, 3.2, 39.95], [0.03, 1.49, 39.95], [0.03, 0.14, 37.65], [2.18, 4.75, 37.65], [2.18, 3.2, 35.36], [0.03, 1.49, 35.36], [0.03, 0.14, 33.06], [2.18, 4.75, 33.07], [2.18, 3.21, 30.76], [0.03, 1.5, 30.79], [0.03, 0.17, 28.5], [2.18, 4.77, 28.48], [2.18, 3.13, 26.25], [0.03, 1.43, 26.2]], "largest_force_eV_per_A": 0.072}, "notes_on_the_results": {"warnings": ["r²SCAN inverts InGaSb₂'s bands, at least with spin–orbit coupling, so its shifts are those of its p and s levels at Γ, which were told apart once beforehand. Its edges are less sure for that."]}, "run_times": ["structure search with the learned potential PET-MAD and D3 (38 atoms): 59 s on 16 vCPUs (AMD EPYC).", "r²SCAN+rVV10 potentials and edges of a bulk crystal in our DFT code, 2 runs (2 to 4 atoms): 4 s each on 16 vCPUs (AMD EPYC).", "HSE06 band edges of a bulk crystal in our DFT code, 2 runs (2 to 4 atoms): 6 to 26 s each on 16 vCPUs (AMD EPYC, Intel Xeon).", "r²SCAN+rVV10 relaxation of a slab in our DFT code, 5 runs (18 to 38 atoms): 15 to 126 s each on 16 vCPUs (AMD EPYC, Intel Xeon).", "r²SCAN+rVV10 single point of a slab in our DFT code, 5 runs (18 to 38 atoms): 23 to 72 s each on 16 vCPUs (Intel Xeon)."]}